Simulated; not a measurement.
{"formula": "Fr2KTlCl6", "space_group": "Fm-3m", "property": "band gap", "method": {"name": "HSE06, without phonons or spin–orbit coupling, but for the values that name the coupling", "program": "dft", "known_error": "In our tests on 150 semiconductors to which it gave 1 to 4 eV, HSE06 missed the measured gap by 0.3 eV on average, and was up to about 1 eV too narrow in ionic ones."}, "notes": ["The change that spin–orbit coupling makes to the gap is from HSE06 made self-consistent with it.", "The remaining notes are on the crystal's structure and ground state.", "Nearly all the compounds of Fr from which the hull is built are copies of like elements' compounds, so a missing competing phase is likelier than usual."], "values": {"band_gap_eV": 3.73, "gap_type": "indirect", "valence_top_at": "L", "conduction_bottom_at": "Γ", "least_direct_gap_eV": 3.77, "least_direct_gap_at": "Γ", "band_gap_with_spin_orbit_eV": 3.7, "least_direct_gap_with_spin_orbit_eV": 3.76}, "structure": {"cell": {"a": 11.021}, "sites": [["Fr", "8c", 0.25, 0.25, 0.25], ["K", "4a", 0, 0, 0], ["Tl", "4b", 0.5, 0.5, 0.5], ["Cl", "24e", 0.2657, 0, 0]], "relaxed_in": "r²SCAN+rVV10", "starting_structure": "a guess, made by putting other elements into another crystal's structure, with its cell estimated from like compounds, by learned potentials and a fit to DFT's volumes"}, "ground_state": {"method": "r²SCAN+rVV10", "program": "dft", "energy_above_hull_meV_per_atom": 2, "band_gap_eV": 2.91, "band_gap_with_spin_orbit_eV": 2.9, "magnetic_order": "none"}, "run_times": {"this_property": ["HSE06 single point with band energies, 2 runs (10 atoms): 20 s (16 k-points, bands at 1 k-point) and 25 s (3×3×3 k-mesh, bands at 3 k-points) on 16 vCPUs (Intel Xeon).", "HSE06+SOC single point with band energies (10 atoms, 16 k-points, bands at 1 k-point): 5.5 min on 32 vCPUs (Intel Xeon).", "Together these used 3.1 vCPU-hours."]}}